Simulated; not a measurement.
{"series": "Wet etching of Ti(OH)₃–OTi(OH)₃ by H₃O⁺ (hydrolysis)", "what_changes": "the number of explicit waters", "about": "These values are gathered from the members' own records, and the series may have further members that aren't given here. A pair of members is compared in the methods that have both. The methods disagree on it if two put it in opposite orders, each by more than any stated margin, and it's otherwise too close to tell if one is within that margin. Signs are counted likewise. A percentage is null where the mean size is within the margin. Agreement between methods doesn't show that they're right.", "quantities": [{"quantity": "the free-energy barrier at 25 °C, in kJ/mol, as the largest rise from the separate reactants, their complex or an intermediate", "methods_and_checks": ["Each cluster is a free molecule, whose name gives the bond that breaks after a dash, or as atoms 1 and 2 of its SMILES, and one step's rate isn't a film's etch rate. The functionals' values are def2-TZVPD single points by PySCF 2.15.1, in SMD water unless another continuum is named, on B3LYP-D4's structures, which a learned potential proposed, and with B3LYP-D4's vibrations. Any CCSD(T) is Psi4 1.11's DLPNO, with MP2's correction to the basis limit and ωB97M-V's solvation. The separate reactants are the cluster alone, and the etchant with its waters, each at 1 mol/L but for water, which is pure. Every method's barrier is along the path whose top is the lowest found by ωB97M-V, though it may start from a minimum beside that path, and every method's highest free energy is on that same path, which needn't be the lowest by the other methods. These calculations missed their check against measurements. ωB97M-V's barriers are 13 kJ/mol (17%) off on average for molecules in water, and order 49 of 53 clearly different pairs rightly, but its differences are about as far off as the measured ones are large. Against films' etch rates it's 27 kJ/mol (30%) off for Si, Ge and their compounds, and 44 (54%) too low for metals' oxides. It orders only 24 of 35 clear pairs of films rightly, and wrongly makes nitride faster than silica in dilute HF, and Ge slower than Si in H₂O₂.", "A metal starts with at most four neighbours here, fewer than it has in many solids, and so may react far more easily than its film. Its levels include its uptake of water, which is taken to be fast, so they aren't like for like with a nonmetal's. It can take up only the case's own few waters, which it shares with any second metal, so it may still have too few.", {"for": ["no further water molecules", "1 further water molecule"], "about": "The continuum alone hydrates a small ion too weakly, so with few waters the separate reactants lie too high, by tens of kJ/mol where there are none, and the levels above them are too low. The barrier can still be much higher, with so little water to carry a proton or hydrate the group that leaves."}, "Water's own path also runs in such a bath, so a barrier above water's doesn't mean that this etchant slows the step."], "members": [{"member": "no further water molecules", "note": "Hydrolysis.", "ωB97M-V": 52.3, "PBE0-D3(BJ)": 50.1, "r²SCAN-D4": 52.7, "LC-ωPBE-D3(BJ)": 48.2, "ωB97M-V in C-PCM": 68.9}, {"member": "1 further water molecule", "note": "Hydrolysis.", "ωB97M-V": 51.7, "PBE0-D3(BJ)": 51.0, "r²SCAN-D4": 58.2, "LC-ωPBE-D3(BJ)": 44.6, "ωB97M-V in C-PCM": 68.2}, {"member": "2 further water molecules", "note": "Hydrolysis.", "ωB97M-V": 31.9, "PBE0-D3(BJ)": 38.0, "r²SCAN-D4": 35.4, "LC-ωPBE-D3(BJ)": 34.2, "ωB97M-V in C-PCM": 34.9}, {"member": "3 further water molecules", "note": "Hydrolysis.", "ωB97M-V": 39.9, "PBE0-D3(BJ)": 52.7, "r²SCAN-D4": 49.5, "LC-ωPBE-D3(BJ)": 32.8, "ωB97M-V in C-PCM": 48.9}, {"member": "4 further water molecules", "note": "Hydrolysis.", "ωB97M-V": 51.0, "PBE0-D3(BJ)": 56.5, "r²SCAN-D4": 55.1, "LC-ωPBE-D3(BJ)": 45.8, "ωB97M-V in C-PCM": 61.1}, {"member": "6 further water molecules", "note": "Hydrolysis.", "ωB97M-V": 52.3, "PBE0-D3(BJ)": 50.4, "r²SCAN-D4": 59.2, "LC-ωPBE-D3(BJ)": 43.4, "ωB97M-V in C-PCM": 55.1}], "agreement": {"margin": 4.0, "all methods": {"on_each_member's_sign": {"agree": 6, "disagree": 0}, "on_each_pair's_order": {"agree": 4, "disagree": 4, "too_close_to_tell": 7}}, "PBE0-D3(BJ) against ωB97M-V": {"on_each_member's_sign": {"agree": 6, "disagree": 0}, "on_each_pair's_order": {"agree": 5, "disagree": 0, "too_close_to_tell": 10}, "mean_difference": 3.27, "mean_absolute_difference_as_percent_of_the_mean_size": 10.5, "mean_absolute_difference_in_changes_between_members_as_percent_of_their_mean_size": 75.2}, "r²SCAN-D4 against ωB97M-V": {"on_each_member's_sign": {"agree": 6, "disagree": 0}, "on_each_pair's_order": {"agree": 8, "disagree": 0, "too_close_to_tell": 7}, "mean_difference": 5.17, "mean_absolute_difference_as_percent_of_the_mean_size": 11.1, "mean_absolute_difference_in_changes_between_members_as_percent_of_their_mean_size": 41.9}, "LC-ωPBE-D3(BJ) against ωB97M-V": {"on_each_member's_sign": {"agree": 6, "disagree": 0}, "on_each_pair's_order": {"agree": 8, "disagree": 0, "too_close_to_tell": 7}, "mean_difference": -5.02, "mean_absolute_difference_as_percent_of_the_mean_size": 12.4, "mean_absolute_difference_in_changes_between_members_as_percent_of_their_mean_size": 47.8}, "ωB97M-V in C-PCM against ωB97M-V": {"on_each_member's_sign": {"agree": 6, "disagree": 0}, "on_each_pair's_order": {"agree": 9, "disagree": 0, "too_close_to_tell": 6}, "mean_difference": 9.67, "mean_absolute_difference_as_percent_of_the_mean_size": 20.8, "mean_absolute_difference_in_changes_between_members_as_percent_of_their_mean_size": 79.1}}}, {"quantity": "the path's highest free energy above the separate reactants at 25 °C, in kJ/mol", "methods_and_checks": ["Each cluster is a free molecule, whose name gives the bond that breaks after a dash, or as atoms 1 and 2 of its SMILES, and one step's rate isn't a film's etch rate. The functionals' values are def2-TZVPD single points by PySCF 2.15.1, in SMD water unless another continuum is named, on B3LYP-D4's structures, which a learned potential proposed, and with B3LYP-D4's vibrations. Any CCSD(T) is Psi4 1.11's DLPNO, with MP2's correction to the basis limit and ωB97M-V's solvation. The separate reactants are the cluster alone, and the etchant with its waters, each at 1 mol/L but for water, which is pure. Every method's barrier is along the path whose top is the lowest found by ωB97M-V, though it may start from a minimum beside that path, and every method's highest free energy is on that same path, which needn't be the lowest by the other methods. These calculations missed their check against measurements. ωB97M-V's barriers are 13 kJ/mol (17%) off on average for molecules in water, and order 49 of 53 clearly different pairs rightly, but its differences are about as far off as the measured ones are large. Against films' etch rates it's 27 kJ/mol (30%) off for Si, Ge and their compounds, and 44 (54%) too low for metals' oxides. It orders only 24 of 35 clear pairs of films rightly, and wrongly makes nitride faster than silica in dilute HF, and Ge slower than Si in H₂O₂.", "A metal starts with at most four neighbours here, fewer than it has in many solids, and so may react far more easily than its film. Its levels include its uptake of water, which is taken to be fast, so they aren't like for like with a nonmetal's. It can take up only the case's own few waters, which it shares with any second metal, so it may still have too few.", {"for": ["no further water molecules", "1 further water molecule"], "about": "The continuum alone hydrates a small ion too weakly, so with few waters the separate reactants lie too high, by tens of kJ/mol where there are none, and the levels above them are too low. The barrier can still be much higher, with so little water to carry a proton or hydrate the group that leaves."}, "Water's own path also runs in such a bath, so a barrier above water's doesn't mean that this etchant slows the step."], "members": [{"member": "no further water molecules", "ωB97M-V": 3.5, "PBE0-D3(BJ)": 0.8, "r²SCAN-D4": 2.7, "LC-ωPBE-D3(BJ)": -1.1, "ωB97M-V in C-PCM": 1.0}, {"member": "1 further water molecule", "ωB97M-V": 22.5, "PBE0-D3(BJ)": 34.5, "r²SCAN-D4": 35.4, "LC-ωPBE-D3(BJ)": 22.8, "ωB97M-V in C-PCM": 27.5}, {"member": "2 further water molecules", "ωB97M-V": 5.2, "PBE0-D3(BJ)": 21.4, "r²SCAN-D4": 12.1, "LC-ωPBE-D3(BJ)": 12.9, "ωB97M-V in C-PCM": -1.5}, {"member": "3 further water molecules", "ωB97M-V": 23.0, "PBE0-D3(BJ)": 46.5, "r²SCAN-D4": 34.9, "LC-ωPBE-D3(BJ)": 24.3, "ωB97M-V in C-PCM": 19.6}, {"member": "4 further water molecules", "ωB97M-V": 17.6, "PBE0-D3(BJ)": 39.5, "r²SCAN-D4": 23.7, "LC-ωPBE-D3(BJ)": 21.9, "ωB97M-V in C-PCM": 15.6}, {"member": "6 further water molecules", "ωB97M-V": 12.7, "PBE0-D3(BJ)": 36.7, "r²SCAN-D4": 23.5, "LC-ωPBE-D3(BJ)": 15.9, "ωB97M-V in C-PCM": 9.2}], "agreement": {"margin": 4.0, "all methods": {"on_each_member's_sign": {"agree": 4, "disagree": 0, "too_close_to_tell": 2}, "on_each_pair's_order": {"agree": 8, "disagree": 2, "too_close_to_tell": 5}}, "PBE0-D3(BJ) against ωB97M-V": {"on_each_member's_sign": {"agree": 5, "disagree": 0, "too_close_to_tell": 1}, "on_each_pair's_order": {"agree": 10, "disagree": 1, "too_close_to_tell": 4}, "mean_difference": 15.8, "mean_absolute_difference_as_percent_of_the_mean_size": 118.7, "mean_absolute_difference_in_changes_between_members_as_percent_of_their_mean_size": 112.6}, "r²SCAN-D4 against ωB97M-V": {"on_each_member's_sign": {"agree": 5, "disagree": 0, "too_close_to_tell": 1}, "on_each_pair's_order": {"agree": 12, "disagree": 0, "too_close_to_tell": 3}, "mean_difference": 7.97, "mean_absolute_difference_as_percent_of_the_mean_size": 58.5, "mean_absolute_difference_in_changes_between_members_as_percent_of_their_mean_size": 58.2}, "LC-ωPBE-D3(BJ) against ωB97M-V": {"on_each_member's_sign": {"agree": 5, "disagree": 0, "too_close_to_tell": 1}, "on_each_pair's_order": {"agree": 10, "disagree": 0, "too_close_to_tell": 5}, "mean_difference": 2.03, "mean_absolute_difference_as_percent_of_the_mean_size": 25.3, "mean_absolute_difference_in_changes_between_members_as_percent_of_their_mean_size": 48.9}, "ωB97M-V in C-PCM against ωB97M-V": {"on_each_member's_sign": {"agree": 4, "disagree": 0, "too_close_to_tell": 2}, "on_each_pair's_order": {"agree": 12, "disagree": 0, "too_close_to_tell": 3}, "mean_difference": -2.18, "mean_absolute_difference_as_percent_of_the_mean_size": 27.3, "mean_absolute_difference_in_changes_between_members_as_percent_of_their_mean_size": 41.4}}}]}